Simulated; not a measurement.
{"series": "Ordered monolayers: R = 1H,1H,2H,2H-perfluorohexyl; bare TiN(100); 2.80 molecules per nm²", "what_changes": "the head", "about": "These values are gathered from the members' own records, and the series may have further members that aren't given here. A pair of members is compared in the methods that have both. The methods disagree on it if two put it in opposite orders, each by more than any stated margin, and it's otherwise too close to tell if one is within that margin. Signs are counted likewise. A percentage is null where the mean size is within the margin. Agreement between methods doesn't show that they're right.", "quantities": [{"quantity": "the energy of the equation, per molecule, in eV", "methods_and_checks": ["Plane-wave PAW DFT in VASP 6.6.1, at 0 K with no vibrations. rev-vdW-DF2 relaxed the structures, and r²SCAN+rVV10, optB88-vdW and BEEF-vdW are single points on those. These calculations missed our marks against measured monolayers, as their changes of work function are off by 69 to 87%, mostly too negative, and their energies are unchecked. A second, harder search of 55 random layers found a packing over 0.1 eV lower for 3 of them, by up to 0.3 eV (16%). It moved their changes of work function, which depend strongly on the packing, by about 0.14 eV (12%) on average, and by up to 1.6 eV."], "members": [{"member": "R–COOH → RCOO* + ½ H₂", "rev-vdW-DF2": -2.57, "r²SCAN+rVV10": -2.9, "optB88-vdW": -2.97, "BEEF-vdW": -2.47}, {"member": "R–PO(OH)₂ → RPO₃H* + ½ H₂", "rev-vdW-DF2": -3.17, "r²SCAN+rVV10": -3.58, "optB88-vdW": -3.61, "BEEF-vdW": -3.03}, {"member": "R–SH → RS* + ½ H₂", "rev-vdW-DF2": -1.61, "r²SCAN+rVV10": -1.84, "optB88-vdW": -1.95, "BEEF-vdW": -1.44}], "agreement": {"margin": 0.1, "all methods": {"on_each_member's_sign": {"agree": 3, "disagree": 0}, "on_each_pair's_order": {"agree": 3, "disagree": 0}}, "r²SCAN+rVV10 against rev-vdW-DF2": {"on_each_member's_sign": {"agree": 3, "disagree": 0}, "on_each_pair's_order": {"agree": 3, "disagree": 0}, "mean_difference": -0.323, "mean_absolute_difference_as_percent_of_the_mean_size": 13.2, "mean_absolute_difference_in_changes_between_members_as_percent_of_their_mean_size": 11.5}, "optB88-vdW against rev-vdW-DF2": {"on_each_member's_sign": {"agree": 3, "disagree": 0}, "on_each_pair's_order": {"agree": 3, "disagree": 0}, "mean_difference": -0.393, "mean_absolute_difference_as_percent_of_the_mean_size": 16.1, "mean_absolute_difference_in_changes_between_members_as_percent_of_their_mean_size": 6.4}, "BEEF-vdW against rev-vdW-DF2": {"on_each_member's_sign": {"agree": 3, "disagree": 0}, "on_each_pair's_order": {"agree": 3, "disagree": 0}, "mean_difference": 0.137, "mean_absolute_difference_as_percent_of_the_mean_size": 5.6, "mean_absolute_difference_in_changes_between_members_as_percent_of_their_mean_size": 4.5}}}, {"quantity": "the change of work function, in eV", "methods_and_checks": ["Plane-wave PAW DFT in VASP 6.6.1, at 0 K with no vibrations. rev-vdW-DF2 relaxed the structures, and r²SCAN+rVV10, optB88-vdW and BEEF-vdW are single points on those. These calculations missed our marks against measured monolayers, as their changes of work function are off by 69 to 87%, mostly too negative, and their energies are unchecked. A second, harder search of 55 random layers found a packing over 0.1 eV lower for 3 of them, by up to 0.3 eV (16%). It moved their changes of work function, which depend strongly on the packing, by about 0.14 eV (12%) on average, and by up to 1.6 eV."], "members": [{"member": "R–COOH → RCOO* + ½ H₂", "rev-vdW-DF2": 0.74, "r²SCAN+rVV10": 0.84, "optB88-vdW": 0.77, "BEEF-vdW": 0.88}, {"member": "R–PO(OH)₂ → RPO₃H* + ½ H₂", "rev-vdW-DF2": 0.55, "r²SCAN+rVV10": 0.65, "optB88-vdW": 0.59, "BEEF-vdW": 0.7}, {"member": "R–SH → RS* + ½ H₂", "rev-vdW-DF2": 1.41, "r²SCAN+rVV10": 1.59, "optB88-vdW": 1.45, "BEEF-vdW": 1.53}], "agreement": {"margin": 0.3, "all methods": {"on_each_member's_sign": {"agree": 3, "disagree": 0}, "on_each_pair's_order": {"agree": 2, "disagree": 0, "too_close_to_tell": 1}}, "r²SCAN+rVV10 against rev-vdW-DF2": {"on_each_member's_sign": {"agree": 3, "disagree": 0}, "on_each_pair's_order": {"agree": 2, "disagree": 0, "too_close_to_tell": 1}, "mean_difference": 0.127, "mean_absolute_difference_as_percent_of_the_mean_size": 14.1, "mean_absolute_difference_in_changes_between_members_as_percent_of_their_mean_size": 9.3}, "optB88-vdW against rev-vdW-DF2": {"on_each_member's_sign": {"agree": 3, "disagree": 0}, "on_each_pair's_order": {"agree": 2, "disagree": 0, "too_close_to_tell": 1}, "mean_difference": 0.0367, "mean_absolute_difference_as_percent_of_the_mean_size": 4.1, "mean_absolute_difference_in_changes_between_members_as_percent_of_their_mean_size": 1.2}, "BEEF-vdW against rev-vdW-DF2": {"on_each_member's_sign": {"agree": 3, "disagree": 0}, "on_each_pair's_order": {"agree": 2, "disagree": 0, "too_close_to_tell": 1}, "mean_difference": 0.137, "mean_absolute_difference_as_percent_of_the_mean_size": 15.2, "mean_absolute_difference_in_changes_between_members_as_percent_of_their_mean_size": 3.5}}}]}